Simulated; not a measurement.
{"material": "Pnma YCuS₂(100) on P4₂/mnm MgF₂(110)", "family": "junctions of semiconductors and insulators", "design": {"substrate": "MgF2", "film": "YCuS2", "fit": 1}, "method": "One abrupt interface between two stoichiometric slabs in vacuum, at 0 K, with the film strained to the substrate. Indices are on the axes of each space group's standard setting. Each crystal was relaxed beforehand in r²SCAN+rVV10 in VASP. The learned potential PET-MAD ranked its faces and endings, and with D3 chose the arrangement, and but for magnetic metals and some other magnets set the film's thinning and inner displacements and each slab's far face, which DFT holds as they are. r²SCAN+rVV10 in our DFT code (PAW, 480 eV, dipole correction) relaxed up to 6 Å on each side of the interface, and the same atoms of each slab alone, for up to three pairs of endings. The values are those of the pair with the highest work of separation less the cost of its two cuts, which is the potential's less what the bare slabs gain in DFT. Band edges are those of the unstrained bulk crystals in HSE06, plus any spin–orbit shift from r²SCAN in VASP, lined up by the atoms' potentials in each slab's middle, and followed to the interface along any field there.", "check_against_measurements": {"summary": "The valence offsets were compared with published measurements on 103 pairs, whatever face was measured, and the conduction offsets on 40, many of them derived from measured gaps. They were 0.91 and 0.93 eV off (root mean square). Half of the valence offsets were within 0.38 eV, but 19 missed by over 1 eV, and the worst by 3.9 eV. Sorted afterwards, those with a face that is said to be made neutral by a partly filled plane, or with a warning of a field, did no better than predicting no change, and those with a gap of over 6 eV were about 1.2 eV off. The work and the dipole are unchecked. About a fifth of the library was added after this comparison: most of its magnets, ordered alloys and semimetals, every crystal of over 24 atoms, and those with Pr, Nd or a noble gas.", "properties": {"valence offset": {"bar": "missed, with a mean error in a change of 0.92 eV, against a bar of 0.35 and 1.76 for predicting no change", "least_change_taken_as_resolved": "0.95 eV"}, "conduction offset": {"bar": "missed, with a mean error in a change of 0.70 eV, against a bar of 0.35 and 1.42 for predicting no change", "least_change_taken_as_resolved": "0.95 eV"}}}, "warnings": ["Nothing tests how far the two crystals would react in time, or whether this interface could be grown. Other faces, endings or oxygen contents can give very different values."], "substrate": {"formula": "MgF2", "space_group": "P4_2/mnm", "lattice_lengths_A": [4.586, 4.586, 3.027], "face": "(110)", "cells_in_the_ending": 1, "outer_planes_before_relaxing": "F, Mg₂F₂ at 1.3 Å, F at 2.6 Å", "on_the_relaxed_bare_face": "each element's outermost atom lies at a depth of 0.0 Å for F and 1.1 Å for Mg", "hse06_gap_eV": 9.63, "r2scan_rvv10_gap_without_spin_orbit_coupling_eV": 8.14, "spin_orbit_coupling_included": false, "bare_ionisation_energy_eV": 11.37, "bare_electron_affinity_eV": 1.74}, "film": {"formula": "YCuS2", "space_group": "Pnma", "lattice_lengths_A": [13.398, 3.93, 6.229], "face": "(100)", "cells_in_the_ending": 1, "outer_planes_before_relaxing": "S, Y at 0.9 Å, CuS at 2.2 Å", "on_the_relaxed_bare_face": "each element's outermost atom lies at a depth of 0.0 Å for S, 1.0 Å for Y and 1.9 Å for Cu", "note": "The lattice lengths are the unstrained crystal's, and the bare levels the strained film's.", "hse06_gap_eV": 2.65, "r2scan_rvv10_gap_without_spin_orbit_coupling_eV": 1.89, "spin_orbit_coupling_included": true, "bare_ionisation_energy_eV": 6.21, "bare_electron_affinity_eV": 3.56}, "fit": "3 cells of YCuS₂(100) on 4 of MgF₂(110), with [001] along [1-10], in 78.5 Å² and 216 atoms; the film is strained by +4.1% and +2.7% in the plane and −3.4% along its normal", "values": {"valence_offset_eV": 5.31, "conduction_offset_eV": -1.67, "work_of_separation_J_per_m2": 1.12, "shortest_distance_across_A": 2.31, "interface_dipole_eV": 0.15, "alignment": "straddling (type I), with the lower conduction edge in YCuS₂ and the higher valence edge in YCuS₂"}, "standard_errors": {}, "definitions": {"valence_offset_eV": "The film's valence edge less the substrate's.", "conduction_offset_eV": "The film's conduction edge less the substrate's.", "work_of_separation_J_per_m2": "The energy to part the interface into two relaxed slabs, with the film still strained.", "shortest_distance_across_A": "The shortest distance between an atom of the substrate and one of the film.", "interface_dipole_eV": "How far joining raises the film's levels against the substrate's, from where a common vacuum level puts them."}, "search": ["the learned potential PET-MAD, with D3's dispersion, relaxed 32 placings, and has a work of separation of 1.18 J/m² for this one", "MgF₂ ends, before relaxing and in one cell of its face, in F, Mg₂F₂ at 1.3 Å, F at 2.6 Å", "YCuS₂ ends, before relaxing and in one cell of its face, in S, Y at 0.9 Å, CuS at 2.2 Å"], "other_endings": [], "bonding": "shortest distance across 2.31 Å (Y–F, the film's atom first); contacts within 1.17 times their covalent radii and 0.7 Å of both atoms' shortest: Y–F 5.1 per nm² at 2.31–2.42 Å, S–Mg 2.5 per nm² at 2.53 Å", "structure": {"cell_A": [[0.0, 6.486, 0.0], [-12.107, 0.0, 0.0], [0.0, 0.0, 51.2]], "symbols": "F Mg Mg F F F F Mg Mg F F F F Mg Mg F F F F Mg Mg F F F F Mg Mg F F F F Mg Mg F F F F Mg Mg F F F F Mg Mg F F F F Mg Mg F F F F Mg Mg F F F F Mg Mg F F F F Mg Mg F F F F Mg Mg F F F F Mg Mg F F F F Mg Mg F F F F Mg Mg F F F F Mg Mg F F F F Mg Mg F F F F Mg Mg F F F F Mg Mg F F F F Mg Mg F F F F Mg Mg F F F F Mg Mg F F F F Mg Mg F F F S Y Cu S S Cu Y S S Y Cu S S Cu Y S S Y Cu S S Cu Y S S Y Cu S S Cu Y S S Y Cu S S Cu Y S S Y Cu S S Cu Y S S Y Cu S S Cu Y S S Y Cu S S Cu Y S S Y Cu S S Cu Y S", "substrate_atoms": 144, "positions_from_the_learned_potential_A": [[-9.08, 0.01, 6.5], [-9.08, 3.24, 7.91], [-7.57, 0.0, 7.65], [-7.56, 2.02, 7.7], [-7.56, 4.47, 7.69], [-9.08, 6.48, 9.06], [-9.08, 3.25, 9.82], [-9.08, 0.0, 11.03], [-7.57, 3.24, 11.11], [-7.57, 5.2, 11.07], [-7.57, 1.29, 11.07], [-9.08, 3.24, 12.36], [-9.08, 0.0, 13.05], [-9.08, 3.24, 14.33], [-7.57, 0.0, 14.33], [-7.57, 1.96, 14.33], [-7.57, 4.52, 14.33], [-9.08, 0.0, 15.61], [-9.08, 3.24, 16.29], [-9.08, 0.0, 17.57], [-7.57, 3.24, 17.57], [-7.57, 5.21, 17.57], [-7.57, 1.28, 17.57], [-9.08, 3.24, 18.85], [-9.08, 0.0, 19.53], [-9.09, 3.24, 20.79], [-7.57, 0.0, 20.83], [-7.56, 1.97, 20.84], [-7.57, 4.52, 20.87], [-9.08, 0.02, 22.13], [-9.1, 3.18, 22.78], [-9.12, 6.44, 24.11], [-7.57, 3.15, 23.96], [-7.57, 5.15, 24.09], [-7.57, 1.21, 24.16], [-8.93, 3.25, 25.38], [-6.06, 0.01, 6.5], [-6.05, 3.24, 7.91], [-4.54, 0.0, 7.65], [-4.54, 2.02, 7.7], [-4.54, 4.47, 7.69], [-6.06, 6.48, 9.06], [-6.05, 3.25, 9.82], [-6.05, 0.0, 11.03], [-4.54, 3.24, 11.11], [-4.54, 5.2, 11.07], [-4.54, 1.29, 11.07], [-6.05, 3.24, 12.36], [-6.05, 0.0, 13.05], [-6.05, 3.24, 14.33], [-4.54, 0.0, 14.33], [-4.54, 1.96, 14.33], [-4.54, 4.52, 14.33], [-6.05, 0.0, 15.61], [-6.05, 3.24, 16.29], [-6.05, 0.0, 17.57], [-4.54, 3.24, 17.57], [-4.54, 5.21, 17.57], [-4.54, 1.28, 17.57], [-6.05, 3.24, 18.85], [-6.05, 0.0, 19.53], [-6.05, 3.24, 20.79], [-4.55, 0.01, 20.81], [-4.54, 1.97, 20.82], [-4.54, 4.53, 20.85], [-6.05, 0.02, 22.14], [-6.03, 3.18, 22.78], [-6.03, 6.44, 24.13], [-4.57, 3.22, 24.09], [-4.47, 5.18, 23.99], [-4.5, 1.26, 24.18], [-6.19, 3.27, 25.38], [-3.03, 0.01, 6.5], [-3.02, 3.24, 7.91], [-1.52, 0.0, 7.65], [-1.51, 2.02, 7.7], [-1.51, 4.47, 7.69], [-3.03, 6.48, 9.06], [-3.03, 3.25, 9.82], [-3.03, 0.0, 11.03], [-1.51, 3.24, 11.11], [-1.51, 5.2, 11.07], [-1.51, 1.29, 11.07], [-3.03, 3.24, 12.36], [-3.03, 0.0, 13.05], [-3.03, 3.24, 14.33], [-1.51, 0.0, 14.33], [-1.51, 1.96, 14.33], [-1.51, 4.52, 14.33], [-3.03, 0.0, 15.61], [-3.03, 3.24, 16.29], [-3.03, 0.0, 17.57], [-1.51, 3.24, 17.57], [-1.51, 5.21, 17.57], [-1.51, 1.28, 17.57], [-3.03, 3.24, 18.85], [-3.03, 0.0, 19.53], [-3.03, 3.24, 20.82], [-1.51, 0.01, 20.79], [-1.51, 1.97, 20.82], [-1.51, 4.53, 20.87], [-3.04, 0.06, 22.08], [-3.05, 3.18, 22.83], [-2.99, 0.0, 24.02], [-1.51, 3.26, 24.1], [-1.51, 5.18, 23.8], [-1.51, 1.32, 24.06], [-3.1, 3.39, 25.44], [-0.0, 0.01, 6.5], [-12.1, 3.24, 7.91], [-10.6, 0.0, 7.65], [-10.59, 2.02, 7.7], [-10.59, 4.47, 7.69], [-0.0, 6.48, 9.06], [-0.0, 3.25, 9.82], [-12.11, 0.0, 11.03], [-10.59, 3.24, 11.11], [-10.59, 5.2, 11.07], [-10.59, 1.29, 11.07], [0.0, 3.24, 12.36], [0.0, 0.0, 13.05], [0.0, 3.24, 14.33], [-10.59, 0.0, 14.33], [-10.59, 1.96, 14.33], [-10.59, 4.52, 14.33], [0.0, 0.0, 15.61], [0.0, 3.24, 16.29], [0.0, 0.0, 17.57], [-10.59, 3.24, 17.57], [-10.59, 5.21, 17.57], [-10.59, 1.28, 17.57], [0.0, 3.24, 18.85], [0.0, 0.0, 19.53], [-0.0, 3.24, 20.82], [-10.59, 0.01, 20.8], [-10.59, 1.97, 20.81], [-10.59, 4.53, 20.85], [-12.1, 0.07, 22.08], [-12.09, 3.17, 22.83], [-0.04, 0.0, 24.02], [-10.57, 3.22, 24.09], [-10.67, 5.18, 23.95], [-10.64, 1.26, 24.19], [-12.04, 3.39, 25.44], [-7.6, 3.04, 44.7], [-5.58, 4.29, 43.65], [-7.59, 2.02, 42.66], [-7.61, 6.1, 42.58], [-5.59, 2.83, 41.44], [-5.59, 0.45, 41.5], [-7.61, 4.49, 40.27], [-5.59, 5.99, 39.39], [-7.61, 2.74, 38.22], [-5.59, 1.23, 37.32], [-7.61, 3.72, 36.14], [-7.61, 6.12, 36.09], [-5.59, 2.87, 35.05], [-5.59, 5.26, 34.99], [-7.61, 1.27, 33.82], [-5.59, 6.24, 32.92], [-7.61, 3.0, 31.75], [-5.58, 4.54, 30.82], [-8.11, 1.7, 29.96], [-7.62, 5.99, 29.59], [-5.48, 2.95, 28.54], [-6.12, 0.82, 28.43], [-7.56, 4.24, 27.07], [-5.63, 6.06, 26.61], [-11.64, 3.04, 44.7], [-9.62, 4.29, 43.65], [-11.63, 2.02, 42.66], [-11.64, 6.1, 42.58], [-9.62, 2.83, 41.44], [-9.62, 0.45, 41.5], [-11.64, 4.49, 40.27], [-9.62, 5.99, 39.39], [-11.64, 2.74, 38.22], [-9.62, 1.23, 37.32], [-11.64, 3.72, 36.14], [-11.64, 6.12, 36.09], [-9.63, 2.87, 35.05], [-9.63, 5.26, 34.99], [-11.64, 1.27, 33.82], [-9.62, 6.24, 32.92], [-11.64, 3.0, 31.75], [-9.61, 4.53, 30.84], [-11.8, 2.02, 29.72], [-11.68, 6.1, 29.66], [-9.65, 2.9, 28.58], [-9.98, 0.65, 28.45], [-11.66, 4.53, 27.39], [-9.56, 6.0, 26.59], [-3.57, 3.04, 44.7], [-1.55, 4.29, 43.65], [-3.55, 2.02, 42.66], [-3.57, 6.1, 42.58], [-1.55, 2.83, 41.44], [-1.55, 0.45, 41.5], [-3.57, 4.49, 40.27], [-1.55, 5.99, 39.39], [-3.57, 2.74, 38.22], [-1.55, 1.23, 37.32], [-3.57, 3.72, 36.14], [-3.57, 6.12, 36.09], [-1.55, 2.87, 35.05], [-1.55, 5.26, 34.99], [-3.57, 1.27, 33.82], [-1.55, 6.24, 32.92], [-3.57, 3.0, 31.75], [-1.56, 4.51, 30.87], [-3.64, 1.96, 29.69], [-3.51, 6.08, 29.66], [-1.55, 2.91, 28.57], [-1.61, 0.52, 28.59], [-3.52, 4.56, 27.38], [-1.52, 6.12, 26.48]], "relaxed_positions_A": [[-9.08, 0.01, 6.5], [-9.08, 3.24, 7.91], [-7.57, 0.0, 7.65], [-7.56, 2.02, 7.7], [-7.56, 4.47, 7.69], [-9.08, 6.48, 9.06], [-9.08, 3.25, 9.82], [-9.08, 0.0, 11.03], [-7.57, 3.24, 11.11], [-7.57, 5.2, 11.07], [-7.57, 1.29, 11.07], [-9.08, 3.24, 12.36], [-9.08, 0.0, 13.05], [-9.08, 3.24, 14.33], [-7.57, 0.0, 14.33], [-7.57, 1.96, 14.33], [-7.57, 4.52, 14.33], [-9.08, 0.0, 15.61], [-9.08, 3.24, 16.29], [-9.08, 0.0, 17.57], [-7.57, 3.24, 17.57], [-7.57, 5.21, 17.57], [-7.57, 1.28, 17.57], [-9.08, 3.24, 18.85], [-9.08, 0.0, 19.53], [-9.09, 3.25, 20.8], [-7.57, 0.01, 20.84], [-7.57, 1.97, 20.82], [-7.57, 4.53, 20.85], [-9.08, 0.03, 22.13], [-9.1, 3.18, 22.77], [-9.11, 6.45, 24.13], [-7.56, 3.16, 23.96], [-7.57, 5.16, 24.07], [-7.56, 1.21, 24.13], [-8.93, 3.28, 25.37], [-6.06, 0.01, 6.5], [-6.05, 3.24, 7.91], [-4.54, 0.0, 7.65], [-4.54, 2.02, 7.7], [-4.54, 4.47, 7.69], [-6.06, 6.48, 9.06], [-6.05, 3.25, 9.82], [-6.05, 0.0, 11.03], [-4.54, 3.24, 11.11], [-4.54, 5.2, 11.07], [-4.54, 1.29, 11.07], [-6.05, 3.24, 12.36], [-6.05, 0.0, 13.05], [-6.05, 3.24, 14.33], [-4.54, 0.0, 14.33], [-4.54, 1.96, 14.33], [-4.54, 4.52, 14.33], [-6.05, 0.0, 15.61], [-6.05, 3.24, 16.29], [-6.05, 0.0, 17.57], [-4.54, 3.24, 17.57], [-4.54, 5.21, 17.57], [-4.54, 1.28, 17.57], [-6.05, 3.24, 18.85], [-6.05, 0.0, 19.53], [-6.04, 3.25, 20.8], [-4.54, 0.01, 20.82], [-4.54, 1.97, 20.8], [-4.54, 4.53, 20.84], [-6.05, 0.02, 22.13], [-6.03, 3.18, 22.77], [-6.02, 6.44, 24.13], [-4.57, 3.22, 24.11], [-4.47, 5.18, 23.95], [-4.49, 1.27, 24.16], [-6.2, 3.27, 25.36], [-3.03, 0.01, 6.5], [-3.02, 3.24, 7.91], [-1.52, 0.0, 7.65], [-1.51, 2.02, 7.7], [-1.51, 4.47, 7.69], [-3.03, 6.48, 9.06], [-3.03, 3.25, 9.82], [-3.03, 0.0, 11.03], [-1.51, 3.24, 11.11], [-1.51, 5.2, 11.07], [-1.51, 1.29, 11.07], [-3.03, 3.24, 12.36], [-3.03, 0.0, 13.05], [-3.03, 3.24, 14.33], [-1.51, 0.0, 14.33], [-1.51, 1.96, 14.33], [-1.51, 4.52, 14.33], [-3.03, 0.0, 15.61], [-3.03, 3.24, 16.29], [-3.03, 0.0, 17.57], [-1.51, 3.24, 17.57], [-1.51, 5.21, 17.57], [-1.51, 1.28, 17.57], [-3.03, 3.24, 18.85], [-3.03, 0.0, 19.53], [-3.02, 3.24, 20.84], [-1.51, 0.01, 20.81], [-1.51, 1.98, 20.8], [-1.51, 4.53, 20.85], [-3.03, 0.07, 22.09], [-3.04, 3.18, 22.83], [-2.98, 0.0, 24.05], [-1.51, 3.27, 24.13], [-1.51, 5.19, 23.79], [-1.51, 1.33, 24.06], [-3.1, 3.39, 25.44], [-0.0, 0.01, 6.5], [-12.1, 3.24, 7.91], [-10.6, 0.0, 7.65], [-10.59, 2.02, 7.7], [-10.59, 4.47, 7.69], [-0.0, 6.48, 9.06], [-0.0, 3.25, 9.82], [-12.11, 0.0, 11.03], [-10.59, 3.24, 11.11], [-10.59, 5.2, 11.07], [-10.59, 1.29, 11.07], [0.0, 3.24, 12.36], [0.0, 0.0, 13.05], [0.0, 3.24, 14.33], [-10.59, 0.0, 14.33], [-10.59, 1.96, 14.33], [-10.59, 4.52, 14.33], [0.0, 0.0, 15.61], [0.0, 3.24, 16.29], [0.0, 0.0, 17.57], [-10.59, 3.24, 17.57], [-10.59, 5.21, 17.57], [-10.59, 1.28, 17.57], [0.0, 3.24, 18.85], [0.0, 0.0, 19.53], [-0.0, 3.24, 20.84], [-10.59, 0.01, 20.82], [-10.59, 1.97, 20.79], [-10.6, 4.53, 20.84], [-12.1, 0.08, 22.08], [-12.09, 3.18, 22.83], [-0.04, 0.01, 24.04], [-10.55, 3.23, 24.11], [-10.66, 5.19, 23.94], [-10.63, 1.27, 24.17], [-12.03, 3.41, 25.45], [-7.58, 2.94, 44.71], [-5.56, 4.19, 43.66], [-7.57, 1.92, 42.67], [-7.58, 6.0, 42.59], [-5.56, 2.73, 41.45], [-5.56, 0.35, 41.51], [-7.58, 4.39, 40.29], [-5.56, 5.89, 39.4], [-7.58, 2.64, 38.24], [-5.56, 1.13, 37.34], [-7.58, 3.62, 36.16], [-7.58, 6.02, 36.1], [-5.56, 2.77, 35.07], [-5.57, 5.16, 35.01], [-7.58, 1.17, 33.84], [-5.56, 6.14, 32.94], [-7.58, 2.9, 31.77], [-5.56, 4.44, 30.84], [-8.06, 1.66, 29.91], [-7.58, 5.92, 29.6], [-5.48, 2.93, 28.51], [-6.08, 0.75, 28.46], [-7.55, 4.29, 27.08], [-5.57, 6.07, 26.59], [-11.61, 2.94, 44.71], [-9.6, 4.19, 43.66], [-11.6, 1.92, 42.67], [-11.62, 6.0, 42.59], [-9.6, 2.73, 41.45], [-9.6, 0.35, 41.51], [-11.62, 4.39, 40.29], [-9.6, 5.89, 39.4], [-11.62, 2.64, 38.24], [-9.6, 1.13, 37.34], [-11.62, 3.62, 36.16], [-11.62, 6.02, 36.1], [-9.6, 2.77, 35.07], [-9.6, 5.16, 35.01], [-11.62, 1.17, 33.84], [-9.6, 6.14, 32.94], [-11.62, 2.9, 31.77], [-9.56, 4.44, 30.85], [-12.07, 1.77, 29.85], [-11.62, 6.02, 29.7], [-9.56, 2.91, 28.54], [-10.06, 0.71, 28.47], [-11.58, 4.53, 27.42], [-9.54, 6.06, 26.59], [-3.54, 2.94, 44.71], [-1.52, 4.19, 43.66], [-3.53, 1.92, 42.67], [-3.55, 6.0, 42.59], [-1.53, 2.73, 41.45], [-1.53, 0.35, 41.51], [-3.55, 4.39, 40.29], [-1.53, 5.89, 39.4], [-3.55, 2.64, 38.24], [-1.53, 1.13, 37.34], [-3.55, 3.62, 36.16], [-3.55, 6.02, 36.1], [-1.53, 2.77, 35.07], [-1.53, 5.16, 35.01], [-3.55, 1.17, 33.84], [-1.53, 6.14, 32.94], [-3.55, 2.9, 31.77], [-1.51, 4.42, 30.89], [-4.02, 1.74, 29.87], [-3.5, 6.01, 29.71], [-1.48, 2.93, 28.53], [-1.96, 0.7, 28.45], [-3.49, 4.54, 27.41], [-1.5, 6.12, 26.5]], "largest_force_eV_per_A": 0.021}, "notes_on_the_results": {"warnings": ["In the slab of YCuS₂, the elements' potentials have shifted from the bulk's by amounts that differ by 0.42 eV, and their mean places its edges."]}, "run_times": ["structure search with the learned potential PET-MAD and D3 (216 atoms): 357 s on 16 vCPUs (AMD EPYC).", "r²SCAN+rVV10 potentials and edges of a bulk crystal in our DFT code, 2 runs (6 to 16 atoms): 3 to 5 s each on 16 vCPUs (AMD EPYC).", "HSE06 band edges of a bulk crystal in our DFT code, 2 runs (6 to 16 atoms): 5 to 10 s each on 16 vCPUs (AMD EPYC, Intel Xeon).", "r²SCAN+rVV10 relaxation of a slab in our DFT code, 3 runs (72 to 216 atoms): 87 to 947 s each on 16 vCPUs (AMD EPYC).", "r²SCAN+rVV10 single point of a slab in our DFT code, 3 runs (72 to 216 atoms): 59 to 250 s each on 16 vCPUs (AMD EPYC, Intel Xeon)."]}